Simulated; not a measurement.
{"material": "P6₃/mmc Cd(0001) on Pm-3m CsBr(110)", "family": "metals on semiconductors and insulators", "design": {"substrate": "CsBr", "film": "Cd", "fit": 1}, "method": "One abrupt interface between two stoichiometric slabs in vacuum, at 0 K, with the film strained to the substrate. Indices are on the axes of each space group's standard setting. Each crystal was relaxed beforehand in r²SCAN+rVV10 in VASP. The learned potential PET-MAD ranked its faces and endings, and with D3 chose the arrangement, and but for magnetic metals and some other magnets set the film's thinning and inner displacements and each slab's far face, which DFT holds as they are. r²SCAN+rVV10 in our DFT code (PAW, 480 eV, dipole correction) relaxed up to 6 Å on each side of the interface, and the same atoms of each slab alone, for up to three pairs of endings. The values are those of the pair with the highest work of separation less the cost of its two cuts, which is the potential's less what the bare slabs gain in DFT. Band edges are those of the unstrained bulk crystals in HSE06, plus any spin–orbit shift from r²SCAN in VASP, lined up by the atoms' potentials in each slab's middle, and followed to the interface along any field there.", "check_against_measurements": {"summary": "The barriers were compared with published measurements on 249 pairs, whatever face was measured and with a pair's two barriers related by its measured gap, and were 0.45 eV off for electrons and 0.53 for holes (root mean square), with the largest misses on wide gaps. Their differences between two substrates under one metal beat predicting none, though for electrons only narrowly without the gaps of over 5 eV, but those between two metals on one substrate didn't: they were 0.44 eV off against 0.38, though 70% of those measured at 0.2 eV or more had the right sign. The works were compared with those of 62 pairs, mostly from liquid drops on ceramics or glass and then raised by 28% (the median by which the solid metals' calculated surface energies exceed their liquids' measured surface tensions), and were 0.76 J/m² too high on average, most of all on nitrides, SiC and diamond, and their differences were worse than predicting none (1.04 against 0.54 J/m²). The dipole is unchecked. Where two metals' barriers were calculated to differ by 0.65 eV or more, the measured difference was typically a third of that, so a ranking of metals is the calculation's, and may not hold in real contacts. The 25 electron barriers that were calculated at 0.6 eV or less, with 1.5 eV or more for holes, were 0.5 eV too low on average. About a fifth of the library was added after this comparison: most of its magnets, ordered alloys and semimetals, every crystal of over 24 atoms, and those with Pr, Nd or a noble gas. Eleven electron barriers with those metals, seven of them Cr's, were then 0.77 eV off, or 0.43 without Cr on BN, which was 2.2 eV too low. Three more were stopped unfinished.", "properties": {"electron barrier": {"bar": "missed, with an error in a change of substrate of 0.63 eV, against a bar of 0.40 and 1.31 for predicting no change", "least_change_taken_as_resolved": "0.65 eV"}, "hole barrier": {"bar": "missed, with an error in a change of substrate of 0.80 eV, against a bar of 0.40 and 1.71 for predicting no change", "least_change_taken_as_resolved": "0.8 eV"}}, "failed": {"a barrier's change between two metals on one substrate": "an error of 0.44 eV, against a bar of 0.40 and 0.38 for predicting no change", "work of separation": "an error in a change of 1.04 J/m², against a bar of 0.45 and 0.54 for predicting no change"}}, "known_limit": "Against measurements of liquid metals on crystals with a gap, this method's works of separation did worse than predicting no change. They are those of ideal, clean faces, and can be many times the measured ones, above all on diamond, SiC and nitrides.", "warnings": ["Nothing tests how far the two crystals would react in time, or whether this interface could be grown. Other faces, endings or oxygen contents can give very different values."], "substrate": {"formula": "CsBr", "space_group": "Pm-3m", "lattice_lengths_A": [4.271, 4.271, 4.271], "face": "(110)", "cells_in_the_ending": 1, "outer_planes_before_relaxing": "CsBr, CsBr at 3.0 Å", "on_the_relaxed_bare_face": "each element's outermost atom lies at a depth of 0.0 Å for Br and 0.0 Å for Cs", "hse06_gap_eV": 5.57, "r2scan_rvv10_gap_without_spin_orbit_coupling_eV": 5.26, "spin_orbit_coupling_included": true, "bare_ionisation_energy_eV": 6.08, "bare_electron_affinity_eV": 0.51}, "film": {"formula": "Cd", "space_group": "P6_3/mmc", "lattice_lengths_A": [2.981, 2.981, 5.549], "face": "(0001)", "cells_in_the_ending": 1, "outer_planes_before_relaxing": "Cd, Cd at 2.8 Å", "note": "The lattice lengths are the unstrained crystal's, and the bare levels the strained film's.", "bare_work_function_eV": 3.85}, "fit": "20 cells of Cd(0001) on 6 of CsBr(110), with [10-10] along [1-12], in 154.8 Å² and 172 atoms; the film is strained by +1.3% and −0.7% in the plane and −0.7% along its normal", "values": {"electron_barrier_eV": 2.41, "hole_barrier_eV": 3.16, "work_of_separation_J_per_m2": 0.34, "shortest_distance_across_A": 3.06, "interface_dipole_eV": 0.93}, "standard_errors": {}, "definitions": {"electron_barrier_eV": "The substrate's conduction edge less the Fermi level.", "hole_barrier_eV": "The Fermi level less the substrate's valence edge.", "work_of_separation_J_per_m2": "The energy to part the interface into two relaxed slabs, with the film still strained.", "shortest_distance_across_A": "The shortest distance between an atom of the substrate and one of the film.", "interface_dipole_eV": "How far joining raises the film's levels against the substrate's, from where a common vacuum level puts them."}, "search": ["the learned potential PET-MAD, with D3's dispersion, relaxed 32 placings, and has a work of separation of 0.32 J/m² for this one", "CsBr ends, before relaxing and in one cell of its face, in CsBr, CsBr at 3.0 Å", "Cd ends, before relaxing and in one cell of its face, in Cd, Cd at 2.8 Å"], "other_endings": [], "bonding": "shortest distance across 3.06 Å (Cd–Br, the film's atom first); contacts within 1.17 times their covalent radii and 0.7 Å of both atoms' shortest: Cd–Br 1.3 per nm² at 3.06–3.07 Å, Cd–Cs 11.0 per nm² at 3.73–4.42 Å", "structure": {"cell_A": [[8.542, 6.04, 0.0], [-8.542, 12.08, 0.0], [0.0, 0.0, 43.2]], "symbols": "Cs Br Cs Br Cs Br Cs Br Cs Br Cs Br Cs Br Cs Br Cs Br Cs Br Cs Br Cs Br Cs Br Cs Br Cs Br Cs Br Cs Br Cs Br Cs Br Cs Br Cs Br Cs Br Cs Br Cs Br Cs Br Cs Br Cs Br Cs Br Cs Br Cs Br Cs Br Cs Br Cs Br Cs Br Cs Br Cs Br Cd Cd Cd Cd Cd Cd Cd Cd Cd Cd Cd Cd Cd Cd Cd Cd Cd Cd Cd Cd Cd Cd Cd Cd Cd Cd Cd Cd Cd Cd Cd Cd Cd Cd Cd Cd Cd Cd Cd Cd Cd Cd Cd Cd Cd Cd Cd Cd Cd Cd Cd Cd Cd Cd Cd Cd Cd Cd Cd Cd Cd Cd Cd Cd Cd Cd Cd Cd Cd Cd Cd Cd Cd Cd Cd Cd Cd Cd Cd Cd Cd Cd Cd Cd Cd Cd Cd Cd Cd Cd Cd Cd Cd Cd Cd Cd Cd Cd Cd Cd", "substrate_atoms": 72, "positions_from_the_learned_potential_A": [[-4.27, 9.06, 6.83], [-2.14, 12.08, 6.82], [-4.26, 6.05, 9.84], [-2.14, 9.06, 9.83], [-4.27, 9.06, 12.87], [-2.14, 6.04, 12.87], [4.27, 12.08, 15.89], [-2.14, 9.06, 15.89], [-4.27, 9.05, 18.93], [-2.14, 6.03, 18.93], [4.24, 12.07, 21.9], [-2.12, 9.02, 21.98], [-4.27, 15.1, 6.83], [6.41, 6.04, 6.82], [-4.26, 12.09, 9.84], [-2.14, 15.1, 9.83], [-4.27, 15.1, 12.87], [-2.14, 12.08, 12.87], [-4.27, 12.08, 15.89], [-2.14, 15.1, 15.89], [-4.25, 15.09, 18.93], [-2.13, 12.07, 18.94], [-4.26, 12.11, 21.91], [-2.13, 15.12, 21.95], [0.0, 3.02, 6.83], [2.13, 6.04, 6.82], [0.01, 0.01, 9.84], [2.13, 3.02, 9.83], [0.0, 3.02, 12.87], [-6.41, 12.08, 12.87], [0.0, 0.0, 15.89], [2.14, 3.02, 15.89], [0.0, 3.02, 18.89], [-6.4, 12.08, 18.92], [0.0, 18.11, 21.89], [2.11, 3.03, 21.94], [0.0, 9.06, 6.83], [2.13, 12.08, 6.82], [0.01, 6.05, 9.84], [2.13, 9.06, 9.83], [0.0, 9.06, 12.87], [2.14, 6.04, 12.87], [0.0, 6.04, 15.89], [2.14, 9.06, 15.89], [-0.01, 9.06, 18.92], [2.15, 6.03, 18.92], [0.01, 6.05, 21.87], [2.13, 9.05, 21.93], [0.0, 15.1, 6.83], [-6.41, 12.08, 6.82], [0.01, 12.09, 9.84], [2.13, 15.1, 9.83], [0.0, 15.1, 12.87], [2.14, 12.08, 12.87], [0.0, 12.08, 15.89], [2.14, 15.1, 15.89], [0.0, 15.1, 18.93], [2.13, 12.08, 18.93], [0.01, 12.09, 21.94], [-6.39, 9.09, 21.96], [4.27, 9.06, 6.83], [-2.14, 6.04, 6.82], [4.28, 6.05, 9.84], [6.4, 9.06, 9.83], [4.27, 9.06, 12.87], [6.41, 6.04, 12.87], [4.27, 6.04, 15.89], [6.41, 9.06, 15.89], [4.26, 9.06, 18.91], [6.41, 6.05, 18.92], [4.27, 6.05, 21.91], [-2.1, 3.02, 21.93], [-2.32, 13.31, 36.38], [-0.88, 14.33, 33.59], [-2.31, 13.31, 30.88], [-0.88, 14.35, 28.18], [-2.32, 13.3, 25.45], [-1.04, 16.03, 36.38], [0.4, 17.05, 33.59], [-1.03, 16.03, 30.88], [0.41, 17.05, 28.21], [-1.05, 16.02, 25.28], [-6.59, 10.29, 36.38], [-5.15, 11.31, 33.59], [-6.59, 10.29, 30.88], [-5.16, 11.31, 28.22], [-6.61, 10.29, 25.21], [-5.31, 13.01, 36.38], [-3.87, 14.03, 33.59], [-5.3, 13.01, 30.88], [-3.86, 14.04, 28.19], [-5.34, 13.02, 25.56], [4.52, 3.64, 36.38], [5.96, 4.67, 33.59], [4.52, 3.65, 30.88], [5.96, 4.66, 28.2], [4.49, 3.64, 25.39], [5.8, 6.36, 36.38], [7.24, 7.38, 33.59], [5.8, 6.37, 30.88], [7.24, 7.41, 28.17], [5.81, 6.38, 25.55], [0.24, 0.62, 36.38], [1.68, 1.65, 33.59], [0.25, 0.63, 30.88], [1.69, 1.68, 28.17], [0.23, 0.68, 25.61], [1.53, 3.34, 36.38], [2.97, 4.36, 33.59], [1.53, 3.35, 30.88], [2.96, 4.36, 28.2], [1.51, 3.34, 24.96], [2.81, 6.06, 36.38], [4.25, 7.08, 33.59], [2.81, 6.06, 30.88], [4.25, 7.09, 28.2], [2.78, 6.05, 25.55], [4.09, 8.78, 36.38], [5.53, 9.8, 33.59], [4.09, 8.78, 30.88], [5.54, 9.79, 28.18], [4.09, 8.78, 25.35], [-1.46, 3.04, 36.38], [-0.02, 4.06, 33.59], [-1.46, 3.04, 30.88], [-0.02, 4.04, 28.19], [-1.48, 3.04, 24.91], [-0.18, 5.76, 36.38], [1.26, 6.78, 33.59], [-0.18, 5.76, 30.88], [1.26, 6.79, 28.19], [-0.19, 5.73, 25.63], [1.1, 8.48, 36.38], [2.54, 9.5, 33.59], [1.1, 8.48, 30.88], [2.53, 9.49, 28.15], [1.09, 8.47, 25.19], [2.38, 11.19, 36.38], [3.82, 12.22, 33.59], [2.38, 11.2, 30.88], [3.83, 12.22, 28.23], [2.37, 11.19, 25.5], [-3.17, 5.46, 36.38], [-1.73, 6.48, 33.59], [-3.17, 5.46, 30.88], [-1.73, 6.49, 28.19], [-3.15, 5.43, 25.57], [-1.89, 8.17, 36.38], [-0.45, 9.2, 33.59], [-1.89, 8.18, 30.88], [-0.45, 9.17, 28.19], [-1.89, 8.17, 25.05], [-0.61, 10.89, 36.38], [0.83, 11.91, 33.59], [-0.61, 10.9, 30.88], [0.84, 11.92, 28.24], [-0.63, 10.85, 25.6], [0.67, 13.61, 36.38], [2.11, 14.63, 33.59], [0.68, 13.61, 30.88], [2.12, 14.66, 28.14], [0.68, 13.63, 25.53], [-4.88, 7.87, 36.38], [-3.44, 8.89, 33.59], [-4.88, 7.88, 30.88], [-3.43, 8.88, 28.18], [-4.86, 7.87, 25.45], [-3.6, 10.59, 36.38], [-2.16, 11.61, 33.59], [-3.6, 10.59, 30.88], [-2.16, 11.61, 28.24], [-3.62, 10.57, 25.53]], "relaxed_positions_A": [[-4.27, 9.06, 6.83], [-2.14, 12.08, 6.82], [-4.26, 6.05, 9.84], [-2.14, 9.06, 9.83], [-4.27, 9.06, 12.87], [-2.14, 6.04, 12.87], [4.27, 12.08, 15.89], [-2.14, 9.06, 15.89], [-4.27, 9.06, 18.93], [-2.14, 6.03, 18.9], [4.24, 12.07, 21.89], [-2.12, 9.0, 21.95], [-4.27, 15.1, 6.83], [6.41, 6.04, 6.82], [-4.26, 12.09, 9.84], [-2.14, 15.1, 9.83], [-4.27, 15.1, 12.87], [-2.14, 12.08, 12.87], [-4.27, 12.08, 15.89], [-2.14, 15.1, 15.89], [-4.25, 15.1, 18.92], [-2.13, 12.07, 18.91], [-4.26, 12.1, 21.89], [-2.13, 15.12, 21.9], [0.0, 3.02, 6.83], [2.13, 6.04, 6.82], [0.01, 0.01, 9.84], [2.13, 3.02, 9.83], [0.0, 3.02, 12.87], [-6.41, 12.08, 12.87], [0.0, 0.0, 15.89], [2.14, 3.02, 15.89], [0.0, 3.02, 18.89], [-6.4, 12.09, 18.9], [0.0, 18.11, 21.86], [2.1, 3.04, 21.92], [0.0, 9.06, 6.83], [2.13, 12.08, 6.82], [0.01, 6.05, 9.84], [2.13, 9.06, 9.83], [0.0, 9.06, 12.87], [2.14, 6.04, 12.87], [0.0, 6.04, 15.89], [2.14, 9.06, 15.89], [-0.0, 9.06, 18.91], [2.15, 6.03, 18.89], [0.01, 6.05, 21.85], [2.12, 9.04, 21.91], [0.0, 15.1, 6.83], [-6.41, 12.08, 6.82], [0.01, 12.09, 9.84], [2.13, 15.1, 9.83], [0.0, 15.1, 12.87], [2.14, 12.08, 12.87], [0.0, 12.08, 15.89], [2.14, 15.1, 15.89], [0.0, 15.1, 18.92], [2.13, 12.08, 18.91], [0.0, 12.09, 21.91], [-6.39, 9.1, 21.92], [4.27, 9.06, 6.83], [-2.14, 6.04, 6.82], [4.28, 6.05, 9.84], [6.4, 9.06, 9.83], [4.27, 9.06, 12.87], [6.41, 6.04, 12.87], [4.27, 6.04, 15.89], [6.41, 9.06, 15.89], [4.26, 9.06, 18.91], [6.4, 6.05, 18.9], [4.28, 6.04, 21.9], [-2.09, 3.02, 21.92], [-2.32, 13.31, 36.38], [-0.88, 14.33, 33.58], [-2.31, 13.32, 30.87], [-0.89, 14.33, 28.21], [-2.31, 13.31, 25.45], [-1.03, 16.03, 36.38], [0.41, 17.05, 33.58], [-1.03, 16.03, 30.87], [0.4, 17.03, 28.22], [-1.06, 16.02, 25.28], [-6.59, 10.29, 36.38], [-5.15, 11.31, 33.58], [-6.58, 10.3, 30.87], [-5.17, 11.3, 28.24], [-6.61, 10.28, 25.21], [-5.31, 13.01, 36.38], [-3.86, 14.03, 33.58], [-5.3, 13.01, 30.87], [-3.87, 14.03, 28.21], [-5.33, 13.02, 25.54], [4.52, 3.65, 36.38], [5.96, 4.67, 33.58], [4.52, 3.65, 30.87], [5.95, 4.66, 28.22], [4.5, 3.64, 25.39], [5.8, 6.37, 36.38], [7.24, 7.39, 33.58], [5.8, 6.37, 30.87], [7.23, 7.4, 28.2], [5.81, 6.38, 25.53], [0.25, 0.63, 36.38], [1.69, 1.65, 33.58], [0.25, 0.63, 30.87], [1.68, 1.67, 28.19], [0.25, 0.68, 25.57], [1.53, 3.35, 36.38], [2.97, 4.37, 33.58], [1.53, 3.35, 30.87], [2.95, 4.35, 28.21], [1.53, 3.34, 24.92], [2.81, 6.06, 36.38], [4.25, 7.09, 33.58], [2.81, 6.07, 30.87], [4.24, 7.08, 28.21], [2.79, 6.05, 25.52], [4.09, 8.78, 36.38], [5.53, 9.8, 33.58], [4.09, 8.79, 30.87], [5.53, 9.78, 28.2], [4.09, 8.78, 25.36], [-1.46, 3.04, 36.38], [-0.02, 4.07, 33.58], [-1.46, 3.05, 30.87], [-0.03, 4.04, 28.21], [-1.48, 3.04, 24.91], [-0.18, 5.76, 36.38], [1.26, 6.78, 33.58], [-0.18, 5.77, 30.87], [1.25, 6.78, 28.2], [-0.18, 5.73, 25.56], [1.1, 8.48, 36.38], [2.54, 9.5, 33.58], [1.1, 8.48, 30.87], [2.52, 9.48, 28.18], [1.11, 8.48, 25.16], [2.38, 11.2, 36.38], [3.82, 12.22, 33.58], [2.39, 11.2, 30.87], [3.82, 12.21, 28.23], [2.37, 11.19, 25.5], [-3.17, 5.46, 36.38], [-1.73, 6.48, 33.58], [-3.17, 5.46, 30.87], [-1.74, 6.48, 28.21], [-3.14, 5.45, 25.54], [-1.89, 8.18, 36.38], [-0.45, 9.2, 33.58], [-1.88, 8.18, 30.87], [-0.47, 9.17, 28.21], [-1.89, 8.19, 25.02], [-0.61, 10.9, 36.38], [0.83, 11.92, 33.58], [-0.6, 10.9, 30.87], [0.83, 11.9, 28.25], [-0.62, 10.86, 25.56], [0.67, 13.61, 36.38], [2.11, 14.64, 33.58], [0.68, 13.62, 30.87], [2.11, 14.64, 28.18], [0.68, 13.63, 25.52], [-4.88, 7.88, 36.38], [-3.44, 8.9, 33.58], [-4.87, 7.88, 30.87], [-3.44, 8.88, 28.2], [-4.86, 7.88, 25.46], [-3.6, 10.59, 36.38], [-2.16, 11.62, 33.58], [-3.59, 10.6, 30.87], [-2.17, 11.6, 28.25], [-3.61, 10.58, 25.52]], "largest_force_eV_per_A": 0.021}, "run_times": ["structure search with the learned potential PET-MAD and D3 (172 atoms): 189 s on 16 vCPUs (AMD EPYC).", "r²SCAN+rVV10 potentials and edges of a bulk crystal in our DFT code (2 atoms): 4 s on 16 vCPUs (Intel Xeon).", "HSE06 band edges of a bulk crystal in our DFT code (2 atoms): 6 s on 16 vCPUs (AMD EPYC).", "r²SCAN+rVV10 relaxation of a slab in our DFT code, 3 runs (72 to 172 atoms): 37 to 465 s each on 16 vCPUs (AMD EPYC).", "r²SCAN+rVV10 single point of a slab in our DFT code (172 atoms): 323 s on 60 vCPUs (Intel Xeon).", "r²SCAN+rVV10 single point of a slab in our DFT code, 2 runs (72 to 100 atoms): 64 to 78 s each on 16 vCPUs (AMD EPYC)."]}